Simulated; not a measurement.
{"material": "I-42m Zr₃GeO₈(001) on P-3m1 GeSb₄Te₇(0001)", "family": "junctions of semiconductors and insulators", "design": {"substrate": "GeSb4Te7", "film": "Zr3GeO8", "fit": 1}, "method": "Our DFT code. r²SCAN+rVV10 with PAW at 480 eV and a dipole correction, on two stoichiometric slabs that meet at one interface, in vacuum. A metal's slab is about 12 Å thick, and another's about 18 to 22 Å, or less in the densest crystals. The learned potential PET-MAD, with D3, thins the strained film, relaxes each slab's far face, and searches the placings of a few stored endings. It moves a magnetic metal, and some other magnets, only as a whole, and those thin as a usual metal does. For up to three pairs of endings, DFT then relaxes up to 6 Å on each side of the interface, with the rest of the film rigid, and the same atoms of each slab alone. The values are those of the pair with the highest work of separation less the cost of its two cuts, which is the potential's less what the bare slabs gain in DFT. Band edges are the unstrained bulk crystals' in HSE06, plus spin–orbit shifts from r²SCAN in VASP where an element is as heavy as Cu (in a magnet, only with Se, Br, Te or I). They are lined up by the atoms' potentials in each slab's middle, and followed to the interface along any field there. Where a metal's carriers enter r²SCAN's own bands, they are read just behind the relaxed atoms. The crystals were relaxed once beforehand in VASP's r²SCAN+rVV10, and PET-MAD ranked their faces.", "check_against_measurements": {"summary": "The valence offsets were compared with published measurements on 103 pairs, whatever face was measured, and the conduction offsets on 40, many of them derived from measured gaps. They were 0.91 and 0.93 eV off (root mean square). Half of the valence offsets were within 0.38 eV, but 19 missed by over 1 eV, and the worst by 3.9 eV. Sorted afterwards, those with a face that is said to be made neutral by a partly filled plane, or with a warning of a field, did no better than predicting no change, and those with a gap of over 6 eV were about 1.2 eV off. The work and the dipole are unchecked. About a fifth of the library was added after this comparison: most of its magnets, ordered alloys and semimetals, every crystal of over 24 atoms, and those with Pr, Nd or a noble gas.", "properties": {"valence offset": {"bar": "missed, with a mean error in a change of 0.92 eV, against a bar of 0.35 and 1.76 for predicting no change", "least_change_taken_as_resolved": "0.95 eV"}, "conduction offset": {"bar": "missed, with a mean error in a change of 0.70 eV, against a bar of 0.35 and 1.42 for predicting no change", "least_change_taken_as_resolved": "0.95 eV"}}}, "known_limit": "Our DFT code often warns that a k-mesh, which is shifted off Γ, lacks the crystal's symmetry. For 107 bulk crystals with that warning, the HSE06 gaps were within 0.1 eV of VASP's. Its effect on the slabs is untested.", "no_result": "The band edges of bulk GeSb₄Te₇ couldn't be calculated, so no DFT was run on the interface. The electrons did not reach self-consistency.", "run_times": ["r²SCAN+rVV10 potentials and edges of a bulk crystal in our DFT code, 2 runs (12 atoms): 9 to 17 s each on 16 vCPUs (AMD EPYC, Intel Xeon).", "HSE06 band edges of a bulk crystal in our DFT code, 2 runs (12 atoms): 13 to 36 s each on 16 vCPUs (AMD EPYC).", "structure search with the learned potential PET-MAD and D3 (204 atoms): 654 s on 16 vCPUs (AMD EPYC)."]}